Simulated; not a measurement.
{"series": "Selective deposition: each precursor on a layer of PhPO₃H₂ [phenylphosphonic acid] on bare Ru(0001)", "what_changes": "the precursor", "about": "These values are gathered from the members' own records, and the series may have further members that aren't given here. A pair of members is compared in the methods that have both. The methods disagree on it if two put it in opposite orders, each by more than any stated margin, and it's otherwise too close to tell if one is within that margin. Signs are counted likewise. A percentage is null where the mean size is within the margin. Agreement between methods doesn't show that they're right.", "quantities": [{"quantity": "the whole precursor's adsorption energy on the full layer, in eV", "methods_and_checks": ["Plane-wave PAW DFT on slabs in the DFT code. Learned potentials proposed the structures, r²SCAN+rVV10 converged them, and any other method is a single point on those. Energies have no zero-point terms. Each member has the fastest of its searched reactions, by transition-state theory at 250 °C and 10 Pa, so the sort can change along the series. A product can fall back until its by-product leaves, or until a further step uses it up, which is assumed to take a second. An H atom that splits off an arriving molecule on a metal is assumed not to return. The layer is one packing in a small periodic cell, on an ideal slab, and a missing molecule repeats in every cell. A real layer has a range of gaps, and boundaries and dirt, and can spread aside to make room. A co-reactant can also change it, as by hydrolysing a silane's remaining ligands. So these numbers don't say whether a real film grows. No barrier in a layer has been checked against a measurement. Forty cases on layers were searched again, from another seed and with twice the effort. In r²SCAN+rVV10, 76 bound states moved by 0.06 eV on average (5% of the binding), and three were lower by 0.2 to 0.9 eV. 126 reactions' tops moved by 0.15 eV (13% of their mean distance from the gas's level): 12 were lower by 0.2 to 1.3 eV, and 14 higher by 0.2 to 1.0. So the fastest rate at 250 °C moved over a hundredfold on 17 of 75 faces. Both searches share their potentials and their rules for sites, and can miss the same path. These are calculated steps on ideal slabs, and no forecast of whether or where a film grows, even where the methods agree. A rule that we built on such steps called 22 of 50 published cases of selective deposition rightly (44%), where always saying “no selectivity” gets 25."], "members": [{"member": "HfCl₄ [hafnium tetrachloride]", "r²SCAN+rVV10": -1.92, "rev-vdW-DF2": -1.51, "optB88-vdW": -1.82}, {"member": "Ru(EtCp)₂ [bis(ethylcyclopentadienyl)ruthenium]", "r²SCAN+rVV10": -1.25, "rev-vdW-DF2": -1.04, "optB88-vdW": -1.25}, {"member": "Ru(tmm)(CO)₃ [tricarbonyl(trimethylenemethane)ruthenium]", "r²SCAN+rVV10": -0.67, "rev-vdW-DF2": -0.55, "optB88-vdW": -0.75}], "agreement": {"margin": 0.1, "all methods": {"on_each_member's_sign": {"agree": 3, "disagree": 0}, "on_each_pair's_order": {"agree": 3, "disagree": 0}}, "rev-vdW-DF2 against r²SCAN+rVV10": {"on_each_member's_sign": {"agree": 3, "disagree": 0}, "on_each_pair's_order": {"agree": 3, "disagree": 0}, "mean_difference": 0.247, "mean_absolute_difference_as_percent_of_the_mean_size": 19.3, "mean_absolute_difference_in_changes_between_members_as_percent_of_their_mean_size": 23.2}, "optB88-vdW against r²SCAN+rVV10": {"on_each_member's_sign": {"agree": 3, "disagree": 0}, "on_each_pair's_order": {"agree": 3, "disagree": 0}, "mean_difference": 0.00667, "mean_absolute_difference_as_percent_of_the_mean_size": 4.7, "mean_absolute_difference_in_changes_between_members_as_percent_of_their_mean_size": 14.4}}}, {"quantity": "the energy of the fastest reaction's top on the full layer, from the reactants, in eV", "methods_and_checks": ["Plane-wave PAW DFT on slabs in the DFT code. Learned potentials proposed the structures, r²SCAN+rVV10 converged them, and any other method is a single point on those. Energies have no zero-point terms. Each member has the fastest of its searched reactions, by transition-state theory at 250 °C and 10 Pa, so the sort can change along the series. A product can fall back until its by-product leaves, or until a further step uses it up, which is assumed to take a second. An H atom that splits off an arriving molecule on a metal is assumed not to return. The layer is one packing in a small periodic cell, on an ideal slab, and a missing molecule repeats in every cell. A real layer has a range of gaps, and boundaries and dirt, and can spread aside to make room. A co-reactant can also change it, as by hydrolysing a silane's remaining ligands. So these numbers don't say whether a real film grows. No barrier in a layer has been checked against a measurement. Forty cases on layers were searched again, from another seed and with twice the effort. In r²SCAN+rVV10, 76 bound states moved by 0.06 eV on average (5% of the binding), and three were lower by 0.2 to 0.9 eV. 126 reactions' tops moved by 0.15 eV (13% of their mean distance from the gas's level): 12 were lower by 0.2 to 1.3 eV, and 14 higher by 0.2 to 1.0. So the fastest rate at 250 °C moved over a hundredfold on 17 of 75 faces. Both searches share their potentials and their rules for sites, and can miss the same path. These are calculated steps on ideal slabs, and no forecast of whether or where a film grows, even where the methods agree. A rule that we built on such steps called 22 of 50 published cases of selective deposition rightly (44%), where always saying “no selectivity” gets 25."], "members": [{"member": "HfCl₄ [hafnium tetrachloride]", "note": "[C₆H₅O₃P]H* + HfCl₄ → [C₆H₅O₃P]HfCl₃* + HCl, where the inhibitor's group is in square brackets.", "r²SCAN+rVV10": -0.78, "rev-vdW-DF2": -0.61, "optB88-vdW": -0.81}, {"member": "Ru(EtCp)₂ [bis(ethylcyclopentadienyl)ruthenium]", "note": "[C₆H₅O₃P]H* + Ru(EtCp)₂ → [C₆H₅O₃P]Ru(EtCp)* + EtCpH, where the inhibitor's group is in square brackets. Its top is a constrained structure, and no saddle.", "r²SCAN+rVV10": 0.01, "rev-vdW-DF2": 0.13, "optB88-vdW": -0.09}, {"member": "Ru(tmm)(CO)₃ [tricarbonyl(trimethylenemethane)ruthenium]", "note": "[C₆H₆O₃P]* + Ru(tmm)(CO)₃ → [C₆H₆O₃P]Ru(tmm)(CO)₂* + CO, where the inhibitor's group is in square brackets.", "r²SCAN+rVV10": 1.02, "rev-vdW-DF2": 1.1, "optB88-vdW": 0.88}], "agreement": {"margin": 0.1, "all methods": {"on_each_member's_sign": {"agree": 2, "disagree": 0, "too_close_to_tell": 1}, "on_each_pair's_order": {"agree": 3, "disagree": 0}}, "rev-vdW-DF2 against r²SCAN+rVV10": {"on_each_member's_sign": {"agree": 2, "disagree": 0, "too_close_to_tell": 1}, "on_each_pair's_order": {"agree": 3, "disagree": 0}, "mean_difference": 0.123, "mean_absolute_difference_as_percent_of_the_mean_size": 20.4, "mean_absolute_difference_in_changes_between_members_as_percent_of_their_mean_size": 5.0}, "optB88-vdW against r²SCAN+rVV10": {"on_each_member's_sign": {"agree": 2, "disagree": 0, "too_close_to_tell": 1}, "on_each_pair's_order": {"agree": 3, "disagree": 0}, "mean_difference": -0.09, "mean_absolute_difference_as_percent_of_the_mean_size": 14.9, "mean_absolute_difference_in_changes_between_members_as_percent_of_their_mean_size": 6.1}}}, {"quantity": "the whole precursor's adsorption energy on the layer with one molecule missing, in eV", "methods_and_checks": ["Plane-wave PAW DFT on slabs in the DFT code. Learned potentials proposed the structures, r²SCAN+rVV10 converged them, and any other method is a single point on those. Energies have no zero-point terms. Each member has the fastest of its searched reactions, by transition-state theory at 250 °C and 10 Pa, so the sort can change along the series. A product can fall back until its by-product leaves, or until a further step uses it up, which is assumed to take a second. An H atom that splits off an arriving molecule on a metal is assumed not to return. The layer is one packing in a small periodic cell, on an ideal slab, and a missing molecule repeats in every cell. A real layer has a range of gaps, and boundaries and dirt, and can spread aside to make room. A co-reactant can also change it, as by hydrolysing a silane's remaining ligands. So these numbers don't say whether a real film grows. No barrier in a layer has been checked against a measurement. Forty cases on layers were searched again, from another seed and with twice the effort. In r²SCAN+rVV10, 76 bound states moved by 0.06 eV on average (5% of the binding), and three were lower by 0.2 to 0.9 eV. 126 reactions' tops moved by 0.15 eV (13% of their mean distance from the gas's level): 12 were lower by 0.2 to 1.3 eV, and 14 higher by 0.2 to 1.0. So the fastest rate at 250 °C moved over a hundredfold on 17 of 75 faces. Both searches share their potentials and their rules for sites, and can miss the same path. These are calculated steps on ideal slabs, and no forecast of whether or where a film grows, even where the methods agree. A rule that we built on such steps called 22 of 50 published cases of selective deposition rightly (44%), where always saying “no selectivity” gets 25."], "members": [{"member": "HfCl₄ [hafnium tetrachloride]", "r²SCAN+rVV10": -3.1, "rev-vdW-DF2": -2.58, "optB88-vdW": -2.63}, {"member": "Ru(EtCp)₂ [bis(ethylcyclopentadienyl)ruthenium]", "r²SCAN+rVV10": -1.44, "rev-vdW-DF2": -1.06, "optB88-vdW": -1.3}, {"member": "Ru(tmm)(CO)₃ [tricarbonyl(trimethylenemethane)ruthenium]", "r²SCAN+rVV10": -3.95, "rev-vdW-DF2": -3.36, "optB88-vdW": -3.21}], "agreement": {"margin": 0.1, "all methods": {"on_each_member's_sign": {"agree": 3, "disagree": 0}, "on_each_pair's_order": {"agree": 3, "disagree": 0}}, "rev-vdW-DF2 against r²SCAN+rVV10": {"on_each_member's_sign": {"agree": 3, "disagree": 0}, "on_each_pair's_order": {"agree": 3, "disagree": 0}, "mean_difference": 0.497, "mean_absolute_difference_as_percent_of_the_mean_size": 17.6, "mean_absolute_difference_in_changes_between_members_as_percent_of_their_mean_size": 8.4}, "optB88-vdW against r²SCAN+rVV10": {"on_each_member's_sign": {"agree": 3, "disagree": 0}, "on_each_pair's_order": {"agree": 3, "disagree": 0}, "mean_difference": 0.45, "mean_absolute_difference_as_percent_of_the_mean_size": 15.9, "mean_absolute_difference_in_changes_between_members_as_percent_of_their_mean_size": 23.9}}}]}